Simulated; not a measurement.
{"formula": "Rh4InSb3", "space_group": "Pm", "property": "orbital make-up of the electronic states", "method": {"name": "r²SCAN, with Löwdin's projections of the states", "program": "our DFT code", "known_error": "In our tests on 61 crystals, our DFT code and VASP agreed within 0.05 eV on a centre and 1 point on a share nine times in ten, but another choice of orbitals often changes a share by 10 to 60% of itself, and typically moves a centre by 0.1 eV, or by 0.3 for an early metal's d and 0.7 for a metal's p."}, "notes": ["Our DFT code projects the states on free atoms' orbitals, made orthogonal by Löwdin's method, and our own script averages over energy, so counts and shares are approximate.", "A shell's centre is the mean energy of the middle 80% of its filled states, over all its element's atoms, and its marks are the means around their 10% and 90% points. Its count includes its share of the bonds, so a formally empty shell has one too.", "Energies are from the Fermi level, and states are counted down to −12 eV, or −17 for In 5s, In 5p, Sb 5s and Sb 5p. A shell may have gaps between its marks, so its centre is a mean and needn't be a level. Weight in a distant band can pull a mark far out, and the centre too.", "Densities of states are of both spins, and are converged to about 5%, except beside narrow peaks and in dips. Those at the Fermi level are averaged over about 0.1 eV, so beside a steep edge they take in its tail.", "The rest of the states lies in shells that aren't named, such as most elements' outer s, or in no orbital, as between the atoms. Most metals' empty p shells aren't projected on, so their neighbours' counts and shares take in part of that weight.", "These states are calculated without spin–orbit coupling, which would split In 5p and Sb 5p."], "values": {"filled_shells": {"Rh 4d": {"electrons_per_atom": 8.5, "centre_eV": -2.6, "lower_mark_eV": -4.8, "upper_mark_eV": -1.1}, "In 5s": {"electrons_per_atom": 1.2, "centre_eV": -5.78, "lower_mark_eV": -7.4, "upper_mark_eV": -2.3}, "In 5p": {"electrons_per_atom": 2.0, "centre_eV": -3.2, "lower_mark_eV": null, "upper_mark_eV": -0.7}, "Sb 5s": {"electrons_per_atom": 1.5, "centre_eV": -10.07, "lower_mark_eV": -11.5, "upper_mark_eV": -5.3}, "Sb 5p": {"electrons_per_atom": 3.1, "centre_eV": -4.03, "lower_mark_eV": -6.4, "upper_mark_eV": -1.1}}, "states_at_the_fermi_level_per_eV_per_atom": 0.19, "mean_states_per_eV_per_atom_in_ranges_from_the_fermi_level": {"−1.5 to 0 eV": 0.72, "−0.3 to 0 eV": 0.27, "0 to 0.3 eV": 0.18, "0 to 1.5 eV": 0.36}, "shares_at_the_fermi_level_percent": {"Rh 4d": 53, "Sb 5p": 28, "In 5p": 7, "Sb 5s": 5, "In 5s": 1, "the rest": 5}, "states_at_the_fermi_level_per_eV_per_atom_of_its_element": {"Rh 4d": 0.2, "In 5s": 0.022, "In 5p": 0.11, "Sb 5s": 0.025, "Sb 5p": 0.14}}, "structure": {"cell": {"a": 5.845, "b": 3.881, "c": 6.56, "beta": 89.99}, "sites": [["Rh", "1a", 0, 0, 0], ["Rh", "1a", 0.4918, 0, 0.0874], ["Rh", "1b", 0.0152, 0.5, 0.6035], ["Rh", "1b", 0.5023, 0.5, 0.5129], ["In", "1a", 0.7996, 0, 0.3891], ["Sb", "1a", 0.3013, 0, 0.7109], ["Sb", "1b", 0.1943, 0.5, 0.2215], ["Sb", "1b", 0.7054, 0.5, 0.8876]], "relaxed_in": "r²SCAN", "starting_structure": "a guess, made by putting other elements into another crystal's structure, and relaxing or resizing it with learned potentials"}, "ground_state": {"method": "r²SCAN", "program": "our DFT code", "energy_above_hull_meV_per_atom": 0, "magnetic_order": "none"}, "notes_on_the_results": {"notes": ["Part of In 5p lies far down, among the s bands, which pull its lower mark down to −8.6 eV, so that isn't given as a value.", "Within 1.5 eV of the Fermi level the density of states, per eV and atom and averaged over about 0.1 eV, is highest (1.58) at the lower end of that range. Within 1.5 eV of the Fermi level it is lowest (0.18) at +0.15 eV."]}, "run_times": {"this_property": ["Our DFT code, r²SCAN single point with density of states (8 atoms, 324 k-points, 1,870-point k-mesh for the density of states): 69 s on 16 vCPUs (AMD EPYC)."]}}